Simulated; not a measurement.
{"formula": "Y10Si3Sb3", "space_group": "P-62m", "property": "magnetic ground state among collinear orders", "method": {"name": "r²SCAN", "program": "dft", "known_error": "On metals with no moment on V to Ni or in an f shell in our tests, it told rightly whether a magnet has a net moment or is an antiferromagnet in 4 of 7, gave moments to 7 of 18 that have no magnetic order, and made weak magnets' moments several times too large. Its competing phases and elements may have used any of our builds. Put on one zero, their energies agreed within 0.13 meV per atom in nine of ten, but about one magnetic run in fifty ended in another state."}, "notes": ["The values leave out spin–orbit coupling."], "values": {"magnetic_order": "none", "kind_of_order_is_decided_in_this_method": true, "net_moment_μB_per_formula_unit": 0.0}, "structure": {"cell": {"a": 8.709, "c": 6.39}, "sites": [["Y", "3f", 0.2453, 0, 0], ["Y", "3g", 0.7564, 0, 0.5], ["Y", "4h", "1/3", "2/3", 0.24], ["Si", "3f", 0.6118, 0, 0], ["Sb", "3g", 0.3941, 0, 0.5]], "relaxed_in": "r²SCAN", "starting_structure": "a guess, made by putting other elements into another crystal's structure, and relaxing or resizing it with learned potentials"}, "ground_state": {"method": "r²SCAN", "program": "dft", "energy_above_hull_meV_per_atom": 33}, "notes_on_the_results": {"notes": ["No lower state came from starting with parallel or opposed spins. The first, coarse run had moments, which died in the relaxation."]}}